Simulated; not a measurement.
{"formula": "RaCaCl4", "space_group": "P2/c", "property": "orbital make-up of the electronic states", "method": {"name": "r²SCAN+rVV10, with Löwdin's projections of the states", "program": "our DFT code", "known_error": "In our tests on 61 crystals, our DFT code and VASP agreed within 0.05 eV on a centre and 1 point on a share nine times in ten, but another choice of orbitals often changes a share by 10 to 60% of itself, and typically moves a centre by 0.1 eV, or by 0.3 for an early metal's d and 0.7 for a metal's p."}, "notes": ["Our DFT code projects the states on free atoms' orbitals, made orthogonal by Löwdin's method, and our own script averages over energy, so counts and shares are approximate.", "A shell's centre is the mean energy of the middle 80% of its filled states, over all its element's atoms, and its marks are the means around their 10% and 90% points. Its count includes its share of the bonds, so a formally empty shell has one too.", "Energies are from the valence-band top, and states are counted down to −17 eV. A shell may have gaps between its marks, so its centre is a mean and needn't be a level. Weight in a distant band can pull a mark far out, and the centre too.", "The shares of the highest filled and the lowest empty state are means over any states that are degenerate with them. Those within 0.3 eV can differ, since a flatter band nearby can outweigh that state.", "The empty d shells of Ra and Ca are projected on for the shares, and not for the counts.", "The d shells of Ra and Ca are wide enough to take in part of the neighbours' states, so their weight in the filled states can be too high.", "The values leave out spin–orbit coupling.", "The remaining notes are on the crystal's structure and ground state.", "Nearly all the compounds of Ra from which the hull is built are copies of like elements' compounds, so a missing competing phase is likelier than usual.", "The gap of a halide in r²SCAN+rVV10 is typically 25 to 35% too narrow, by our tests."], "caution": "Some of these results are doubtful; see the notes after them.", "structure": {"cell": {"a": 7.082, "b": 7.329, "c": 7.316, "beta": 99.21}, "sites": [["Ra", "2e", 0, 0.2334, 0.25], ["Ca", "2f", 0.5, 0.6733, 0.25], ["Cl", "4g", 0.2636, 0.4457, 0.993], ["Cl", "4g", 0.2578, 0.0689, 0.6017]], "relaxed_in": "r²SCAN+rVV10", "starting_structure": "a guess, made by putting other elements into another crystal's structure, with its cell estimated from like compounds, by learned potentials and a fit to DFT's volumes"}, "values": {"filled_shells": {"Cl 3p": {"electrons_per_atom": 5.8, "centre_eV": -1.06, "lower_mark_eV": -2.0, "upper_mark_eV": -0.2}}, "shares_within_0.3_eV_of_the_valence_band_top_percent": {"Cl 3p": 96, "Ra 6d": 1, "Ca 3d": 1, "the rest": 2}, "shares_within_0.3_eV_of_the_conduction_band_bottom_percent": {"Ra 6d": 4, "Ca 3d": 3, "Cl 3p": 2, "the rest": 90}, "shares_of_the_highest_filled_state_percent": {"Cl 3p": 95, "Ca 3d": 2, "Ra 6d": 1, "the rest": 2}, "shares_of_the_lowest_empty_state_percent": {"Ra 6d": 2, "Ca 3d": 1, "the rest": 96}}, "ground_state": {"method": "r²SCAN+rVV10", "program": "our DFT code", "energy_above_hull_meV_per_atom": 33, "magnetic_order": "none"}, "notes_on_the_results": {"notes": ["The rest of the states lies in shells that aren't named, such as most elements' outer s, or in no orbital, as between the atoms. At the conduction-band bottom it is so large that the named shells are a poor description. Most metals' empty p shells aren't projected on, so their neighbours' counts and shares take in part of that weight."]}, "run_times": {"this_property": ["Our DFT code, r²SCAN+rVV10 single point with density of states, 2 runs (12 atoms, 4×4×4 k-mesh, 8×8×8 k-mesh for the density of states): 52 to 77 s each on 16 vCPUs (Intel Xeon).", "Of these, the runs added for the analysis of the shells (methods run: r²SCAN+rVV10) used 21 vCPU-minutes.", "Of these, the runs added for the analysis of the band edges (methods run: r²SCAN+rVV10) used 14 vCPU-minutes.", "A calculation may also rest on runs that weren't added for it."]}}